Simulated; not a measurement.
{"title": "Electromigration barriers: the Al vacancy in Re2Al", "crystal": {"formula": "Re2Al", "structure": "C11b", "space group": "I4/mmm (139)", "r²SCAN conventional cell's edges in Å, and its angles": [2.984, 2.984, 9.567, 90.0, 90.0, 90.0]}, "method": "Plane-wave PAW DFT in our DFT code, in a periodic cell of 96 sites, at the perfect crystal's lattice at 0 K, with no spin–orbit coupling or zero-point energy. The learned potential PET-MAD proposed the starting structures, and gives none of the values. Structures and vibrations are r²SCAN's, without spin, with 0.25 eV of Gaussian smearing and k-points about 0.21 Å⁻¹ apart. Energies are single points on an interpolated mesh that is three times as fine, extrapolated from 0.15 eV of smearing to none, each with a search for lower electronic and magnetic states at 0.37 Å⁻¹. PBEsol and RPBE take those structures, scaled to their own volumes of the crystal. The smooth cutoff's middle is 420 eV in r²SCAN and 360 eV in the others. Each energy is corrected to zero pressure, by r²SCAN's stress and bulk modulus.", "lab_check": "This method missed its lab check. The main method differed from the measured values of 12 energies of vacancies' formation and migration by 12% on average; 5 elements' activation energies of self-diffusion by 3% on average; 5 elements' diffusion coefficients at high temperatures by a factor of 6.9 on average (all too low); 7 tracers' activation energies in compounds by 27% on average (5 too high); and 4 tracers' diffusion coefficients in compounds by a factor of 110 on average (all too low). Those are in Al, Co, Cu, Mo, MoSi2, Ni2Si, Ni3Al, NiAl, TiAl and W, and we found no firm value for Ru, Rh or Ir. Only the compounds' tracers were outside our limits. Compounds were taken as exactly stoichiometric, though a slight excess of one element can move their energies by more than these misses.", "our_tests": "In r²SCAN, in five or six crystals of high symmetry, cells of over twice the size moved 24 single defects' formation energies by 2% on average (0.13 eV at most), and 10 vacancies' barriers by 2% (0.08 eV). One of those cells' 9 searches for an interstitial missed its lowest form, by 0.2 eV. Denser k-points moved such energies by under 1% on average, and prefactors by up to threefold. A second search, on another potential, repeated 20 of 20 defects' barriers, and VASP's single points differed on 13 by under 1% on average (0.04 eV at most). A search can still miss a lower form or route. ", "about": "As this defect travels it carries 1 Al atom the other way. A migration barrier is the highest saddle of the lowest route found on which the defect advances without end, over the lowest form that has the same atoms, which needn't lie on that route. How much it carries depends on its number too, so the activation energy adds its formation energy, with atoms taken from or given to the bulk. That is an effective energy at 300 °C, with the chemical potentials that the bulk's single defects set at the exact composition. Rates are from classical harmonic transition-state theory, with the forms in equilibrium with each other, and are poor for barriers under about 0.15 eV. All methods use r²SCAN's vibrations of all the free atoms, in which any mode under 1.0 THz counts as that, but for a saddle's unstable one. Diffusion is that of a walk on the listed hops. A hop with no prefactor of its own takes that of r²SCAN's limiting one, and a form with no vibrations of its own takes the entropy of r²SCAN's lowest. The walk's count of parallel paths can be threefold off. The temperatures stand for a working chip, an accelerated test and the hottest step in making its wiring, at zero pressure. The current's force isn't calculated here. Lengths are in Å, volumes in Å³, charges in e and moments in μB. Bader charges are rough, and are left out where the program found their basins unstable.", "search": {"about": "The potential tried hops of near atoms of either element into an empty site, and of two in a chain where one alone fell back. The defect had to stay within about 5 Å across, with at most three further misplaced atoms or empty sites. It sought no saddle over 7 eV. r²SCAN screened the likely hops by single points, and refined the lowest routes by climbing-image elastic bands.", "on the potential": {"forms": 21, "elastic bands": 73}, "in r²SCAN": {"single points": 12, "relaxations": 1, "elastic bands": 1}}, "effective formation energy of its lowest form, eV": {"r²SCAN": 2.86, "PBEsol": 2.97, "RPBE": 2.63, "spread": "0.34 eV, or 12% of their mean size"}, "supercell": [[0.0, -11.9363, 0.0], [-11.9363, 0.0, 0.0], [-5.9681, -5.9681, -9.5668]], "perfect crystal, in r²SCAN": {"Al": {"mean Bader charge": 2.13, "mean Bader volume": 4.7}, "Re": {"mean Bader charge": -1.06, "mean Bader volume": 19.0}}, "forms, with energies over each method's lowest": [{"form": 1, "energy, eV": {"r²SCAN": 0.0, "PBEsol": 0.0, "RPBE": 0.0}, "in r²SCAN": {"parts": [{"part": "Al vacancy", "neighbours": {"Re": "8 at 2.64, 2 at 3.11", "Al": "4 at 2.97"}, "neighbours in the perfect cell": {"Re": "8 at 2.66, 2 at 3.16", "Al": "4 at 2.98"}, "neighbours' mean Bader charges": {"Re": -0.81, "Al": 2.06}}], "structure": {"elements, in order": "Al31Re64", "positions": [[-10.4555, -13.4283, -4.7834], [-7.4602, -13.4283, -4.7834], [-4.465, -13.4283, -4.7835], [-13.4284, -10.4554, -4.7835], [-10.4412, -10.4411, -4.7834], [-7.4602, -10.4404, -4.7834], [-4.4792, -10.4411, -4.7835], [-13.4284, -7.4601, -4.7834], [-10.4404, -7.4601, -4.7835], [-8.9513, -8.9512, 0.0097], [-7.4602, -7.4601, -4.7834], [-5.9691, -8.9512, 0.0099], [-4.48, -7.4602, -4.7834], [-2.9888, -8.957, -0.0001], [0.0047, -8.9569, -0.0001], [-13.4284, -4.4649, -4.7834], [-10.4412, -4.4791, -4.7835], [-8.9513, -5.9691, 0.0099], [-7.4602, -4.4799, -4.7834], [-5.9691, -5.9691, 0.0099], [-4.4793, -4.4792, -4.7834], [-2.9888, -5.9634, -0.0001], [0.0047, -5.9634, 0.0], [-8.957, -2.9887, -0.0001], [-5.9634, -2.9887, 0.0], [-2.9831, -2.983, -0.0099], [-0.0011, -2.983, -0.01], [-8.957, 0.0048, -0.0001], [-5.9634, 0.0048, 0.0], [-2.9831, -0.0009, -0.0099], [-0.001, -0.0009, -0.01], [-1.4922, -1.492, -1.6777], [-7.4602, -7.4602, -7.9535], [-10.4478, -1.492, -1.6421], [-16.4139, -7.4601, -7.952], [-7.4602, -1.492, -1.6177], [-13.4284, -7.4601, -7.9492], [-4.4726, -1.492, -1.6419], [-10.4428, -7.4601, -7.9518], [-1.4921, -10.4478, -1.642], [-7.4602, -16.4138, -7.9519], [-10.45, -10.4499, -1.636], [-16.4068, -16.4067, -7.9311], [-7.4602, -10.4428, -1.615], [-13.4285, -16.4088, -7.9249], [-4.4704, -10.4499, -1.6357], [-10.4499, -16.4066, -7.9309], [-1.492, -7.4601, -1.6178], [-7.4602, -13.4283, -7.9492], [-10.4428, -7.4601, -1.615], [-16.4089, -13.4284, -7.9249], [-14.9154, -14.9153, -6.3822], [-2.9791, -2.9789, -3.1848], [-7.4602, -7.4601, -1.6135], [-13.4284, -13.4283, -7.8892], [-11.9414, -14.9152, -6.3823], [-11.9414, -2.979, -3.1846], [-4.4776, -7.4602, -1.6149], [-10.4478, -13.4283, -7.9249], [-8.9454, -14.9204, -6.4027], [-8.9455, -2.9842, -3.1641], [-5.9749, -14.9205, -6.4027], [-5.9749, -2.9842, -3.1641], [-1.4921, -4.4725, -1.642], [-7.4603, -10.4427, -7.9518], [-10.45, -4.4704, -1.6358], [-16.4068, -10.4498, -7.9309], [-14.9153, -11.9414, -6.3823], [-2.9791, -11.9413, -3.1848], [-7.4603, -4.4775, -1.6149], [-13.4283, -10.4477, -7.9249], [-11.9414, -11.9413, -6.3823], [-11.9415, -11.9414, -3.1847], [-4.4704, -4.4703, -1.6358], [-10.4499, -10.4499, -7.9309], [-8.9455, -11.9361, -6.4028], [-8.9454, -11.9361, -3.1641], [-5.975, -11.9361, -6.4029], [-5.9749, -11.9361, -3.1642], [-14.9205, -8.9454, -6.4028], [-2.9842, -8.9455, -3.1641], [-11.9362, -8.9454, -6.4028], [-11.9362, -8.9454, -3.1641], [-8.9503, -8.9503, -6.4071], [-8.9503, -8.9502, -3.1597], [-5.9701, -8.9502, -6.4072], [-5.9701, -8.9503, -3.1597], [-14.9206, -5.9749, -6.4027], [-2.9843, -5.9749, -3.1641], [-11.9363, -5.9749, -6.4029], [-11.9362, -5.9749, -3.1642], [-8.9502, -5.97, -6.4072], [-8.9504, -5.97, -3.1597], [-5.9701, -5.97, -6.4072], [-5.9701, -5.97, -3.1596]]}}}], "hops, with energies likewise": [{"hop": 1, "from form": 1, "to form": 1, "moves": ["Al goes 2.96 Å along about ⟨100⟩, from Al's site to Al's site"], "saddle, eV": {"r²SCAN": 3.27, "PBEsol": 3.15, "RPBE": 2.96}, "r²SCAN Vineyard prefactor from form 1, THz": 2.9}], "directions": {"in the basal plane": {"the hops in one period of r²SCAN's route, each in some orientation and sense": [1], "limiting hop": {"r²SCAN": 1, "PBEsol": 1, "RPBE": 1}, "migration barrier, eV": {"r²SCAN": 3.27, "PBEsol": 3.15, "RPBE": 2.96, "spread": "0.31 eV, or 10% of their mean size"}, "activation energy, with its formation, eV": {"r²SCAN": 6.12, "PBEsol": 6.12, "RPBE": 5.59, "spread": "0.54 eV, or 9% of their mean size"}, "r²SCAN migration volume": 6.8, "rates": {"r²SCAN unstable mode, i THz": 7.8, "r²SCAN Vineyard prefactor from form 1, in the fixed cell, THz": 2.9, "prefactor with thermal expansion, as used, THz": 40.0, "log10 of the passages over one such saddle each way, per second, over the number of defects in the lowest form": {"100 °C": {"r²SCAN": -30.5, "PBEsol": -28.9, "RPBE": -26.4, "spread": 4.1}, "300 °C": {"r²SCAN": -15.1, "PBEsol": -14.1, "RPBE": -12.4, "spread": 2.7}, "400 °C": {"r²SCAN": -10.9, "PBEsol": -10.0, "RPBE": -8.5, "spread": 2.4}}}, "log10 of the defect's own diffusion coefficient at 300 °C, in cm²/s": {"r²SCAN": -30.2, "PBEsol": -29.1, "RPBE": -27.5}, "limiting saddle, in r²SCAN": {"moving atoms": [{"element": "Al", "off the straight line": 0.0, "neighbours": {"Re": "4 at 2.35"}, "Bader charge": 1.86, "Bader volume": 6.7}], "structure": {"elements, in order": "Al31Re64", "positions": [[-11.9363, -13.4283, -4.7835], [-7.5047, -13.4283, -4.7834], [-4.4317, -13.4283, -4.7834], [-13.4169, -10.4542, -4.7834], [-10.4558, -10.4542, -4.7835], [-7.4742, -10.4468, -4.7835], [-4.4621, -10.4468, -4.7835], [-13.4113, -7.4601, -4.7834], [-10.4613, -7.4601, -4.7835], [-8.948, -8.9405, 0.0051], [-7.4654, -7.4601, -4.7835], [-5.9682, -8.9558, -0.0213], [-4.4709, -7.4601, -4.7834], [-2.9884, -8.9405, 0.0051], [0.0, -8.9421, 0.0328], [-13.4168, -4.4661, -4.7834], [-10.4558, -4.4661, -4.7834], [-8.948, -5.9797, 0.0051], [-7.4742, -4.4735, -4.7835], [-5.9682, -5.9645, -0.0213], [-4.4621, -4.4735, -4.7835], [-2.9884, -5.9797, 0.0051], [0.0, -5.9782, 0.0329], [-8.9565, -2.9724, -0.0052], [-5.9682, -2.9739, -0.0329], [-2.9798, -2.9724, -0.0051], [0.0, -2.9877, 0.0212], [-8.9565, -0.0116, -0.0052], [-5.9682, -0.01, -0.033], [-2.9799, -0.0116, -0.0052], [0.0, 0.0037, 0.0212], [-1.5109, -1.492, -1.617], [-7.4601, -7.4601, -7.9364], [-10.4254, -1.492, -1.617], [-16.4125, -7.4601, -7.9364], [-7.4641, -1.492, -1.6525], [-13.4279, -7.4601, -7.9644], [-4.4722, -1.492, -1.6525], [-10.4448, -7.4601, -7.9644], [-1.5107, -10.4139, -1.5805], [-7.4686, -16.4059, -7.9222], [-10.4256, -10.4139, -1.5805], [-16.404, -16.4059, -7.9223], [-7.4686, -10.4507, -1.6446], [-13.447, -16.4427, -7.9864], [-4.4677, -10.4506, -1.6446], [-10.4256, -16.4427, -7.9863], [-1.4916, -7.4601, -1.6025], [-7.4641, -13.4283, -7.9144], [-10.4448, -7.4601, -1.6025], [-16.4085, -13.4283, -7.9144], [-14.8914, -14.9171, -6.4013], [-2.9551, -2.9808, -3.1656], [-7.4601, -7.4601, -1.6305], [-13.4472, -13.4283, -7.9499], [-11.9363, -15.0048, -6.5301], [-11.9363, -3.0684, -3.0368], [-4.4762, -7.4601, -1.6305], [-10.4254, -13.4283, -7.9499], [-8.9812, -14.9171, -6.4012], [-8.9812, -2.9808, -3.1657], [-5.9682, -14.9162, -6.3885], [-5.9682, -2.9799, -3.1784], [-1.5107, -4.5064, -1.5805], [-7.4686, -10.4507, -7.9223], [-10.4256, -4.5064, -1.5805], [-16.404, -10.4506, -7.9223], [-14.8914, -11.9395, -6.4013], [-2.9551, -11.9395, -3.1656], [-7.4686, -4.4696, -1.6446], [-13.447, -10.4139, -7.9863], [-11.9363, -11.8518, -6.5301], [-11.9363, -11.8518, -3.0368], [-4.4677, -4.4696, -1.6446], [-10.4256, -10.4139, -7.9863], [-8.9812, -11.9395, -6.4012], [-8.9812, -11.9395, -3.1657], [-5.9682, -11.9404, -6.3885], [-5.9681, -11.9404, -3.1784], [-14.907, -8.9474, -6.4007], [-2.9707, -8.9474, -3.1662], [-11.9363, -8.9455, -6.4216], [-11.9363, -8.9455, -3.1453], [-8.9656, -8.9474, -6.4007], [-8.9656, -8.9474, -3.1662], [-5.9682, -8.9529, -6.3976], [-5.9682, -8.9529, -3.1693], [-14.907, -5.9729, -6.4007], [-2.9707, -5.9729, -3.1662], [-11.9363, -5.9747, -6.4216], [-11.9363, -5.9747, -3.1452], [-8.9656, -5.9729, -6.4007], [-8.9656, -5.9729, -3.1662], [-5.9682, -5.9674, -6.3976], [-5.9682, -5.9674, -3.1693]]}}}, "along c": "The search found no route that advances without end."}, "for reference, copper's vacancy, calculated alike": {"migration barrier, eV": {"r²SCAN": 0.81, "PBEsol": 0.82, "RPBE": 0.69}, "activation energy, with its formation, eV": {"r²SCAN": 1.96, "PBEsol": 2.07, "RPBE": 1.68}}, "run_times": ["r²SCAN relaxation of the crystal, and its stresses in each functional, in our DFT code (3 atoms): 130 s on 16 vCPUs (AMD EPYC).", "r²SCAN relaxation in our DFT code (96 atoms): 7 s on one H200.", "r²SCAN single point, with a search for lower electronic states, in our DFT code (96 atoms): 17 s on one H200.", "PBEsol single point, with a search for lower electronic states, in our DFT code (96 atoms): 13 s on one H200.", "RPBE single point, with a search for lower electronic states, in our DFT code (96 atoms): 13 s on one H200.", "r²SCAN vibrations in our DFT code, 2 runs (96 atoms): 12 to 13 s each on one H200.", "search for forms and paths on a learned potential (95 atoms): 359 s on 16 vCPUs (Intel Xeon).", "r²SCAN single points on proposed structures in our DFT code, 2 runs (95 atoms): 274 to 292 s each on 16 vCPUs (AMD EPYC).", "r²SCAN relaxation in our DFT code (95 atoms): 117 s on 16 vCPUs (AMD EPYC).", "r²SCAN climbing-image elastic band in our DFT code (95 atoms): 4,966 s on 16 vCPUs (Intel Xeon).", "r²SCAN single point, with a search for lower electronic states, in our DFT code, 2 runs (95 atoms): 237 to 262 s each on 16 vCPUs (AMD EPYC).", "PBEsol single point, with a search for lower electronic states, in our DFT code, 2 runs (95 atoms): 297 to 308 s each on 16 vCPUs (Intel Xeon).", "RPBE single point, with a search for lower electronic states, in our DFT code, 2 runs (95 atoms): 302 to 360 s each on 16 vCPUs (Intel Xeon).", "r²SCAN vibrations in our DFT code (95 atoms): 2,193 s on 16 vCPUs (AMD EPYC).", "r²SCAN vibrations, for some of the atoms, in our DFT code, 2 runs (95 atoms): 2,048 to 3,581 s each on 16 vCPUs (AMD EPYC, Intel Xeon)."]}